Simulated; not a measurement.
{"material": "P4/nmm LiOH(001) on Pm-3m Ca₃BiN(100)", "family": "junctions of semiconductors and insulators", "design": {"substrate": "Ca3BiN", "film": "LiOH", "fit": 1}, "method": "One abrupt interface between two stoichiometric slabs in vacuum, at 0 K, with the film strained to the substrate. Indices are on the axes of each space group's standard setting. Each crystal was relaxed beforehand in r²SCAN+rVV10 in VASP. The learned potential PET-MAD ranked its faces and endings, and with D3 chose the arrangement, and but for magnetic metals and some other magnets set the film's thinning and inner displacements and each slab's far face, which DFT holds as they are. r²SCAN+rVV10 in our DFT code (PAW, 480 eV, dipole correction) relaxed up to 6 Å on each side of the interface, and the same atoms of each slab alone, for up to three pairs of endings. The values are those of the pair with the highest work of separation less the cost of its two cuts, which is the potential's less what the bare slabs gain in DFT. Band edges are those of the unstrained bulk crystals in HSE06, plus any spin–orbit shift, lined up by the atoms' potentials in each slab's middle, and followed to the interface along any field there. The spin–orbit shifts of Ca₃BiN are HSE06's own, on that build. They're how far the whole zone's edges move, against the mean potential, when the coupling is turned on.", "check_against_measurements": {"summary": "The valence offsets were compared with published measurements on 103 pairs, whatever face was measured, and the conduction offsets on 40, many of them derived from measured gaps. They were 0.91 and 0.93 eV off (root mean square). Half of the valence offsets were within 0.38 eV, but 19 missed by over 1 eV, and the worst by 3.9 eV. Sorted afterwards, those with a face that is said to be made neutral by a partly filled plane, or with a warning of a field, did no better than predicting no change, and those with a gap of over 6 eV were about 1.2 eV off. The work and the dipole are unchecked. About a fifth of the library was added after this comparison: most of its magnets, ordered alloys and semimetals, every crystal of over 24 atoms, and those with Pr, Nd or a noble gas.", "properties": {"valence offset": {"bar": "missed, with a mean error in a change of 0.92 eV, against a bar of 0.35 and 1.76 for predicting no change", "least_change_taken_as_resolved": "0.95 eV"}, "conduction offset": {"bar": "missed, with a mean error in a change of 0.70 eV, against a bar of 0.35 and 1.42 for predicting no change", "least_change_taken_as_resolved": "0.95 eV"}}}, "warnings": ["Nothing tests how far the two crystals would react in time, or whether this interface could be grown. Other faces, endings or oxygen contents can give very different values."], "caution": "Some of these results are doubtful; see the notes after them.", "substrate": {"formula": "Ca3BiN", "space_group": "Pm-3m", "lattice_lengths_A": [4.877, 4.877, 4.877], "face": "(100)", "cells_in_the_ending": 2, "outer_planes_before_relaxing": "Ca₂N, Ca₂Bi₂ at 2.4 Å", "on_the_relaxed_bare_face": "each element's outermost atom lies at a depth of 0.0 Å for Ca, 0.1 Å for N and 2.3 Å for Bi", "hse06_gap_eV": 0.6, "r2scan_rvv10_gap_without_spin_orbit_coupling_eV": 0.7, "spin_orbit_coupling_included": true, "bare_ionisation_energy_eV": 2.08, "bare_electron_affinity_eV": 1.48}, "film": {"formula": "LiOH", "space_group": "P4/nmm", "lattice_lengths_A": [3.505, 3.505, 4.086], "face": "(001)", "cells_in_the_ending": 1, "outer_planes_before_relaxing": "H, O at 1.0 Å, Li₂ at 1.8 Å, O at 2.6 Å", "on_the_relaxed_bare_face": "each element's outermost atom lies at a depth of 0.0 Å for H, 1.0 Å for O and 1.8 Å for Li", "note": "The lattice lengths are the unstrained crystal's, and the bare levels the strained film's.", "hse06_gap_eV": 6.19, "r2scan_rvv10_gap_without_spin_orbit_coupling_eV": 4.93, "spin_orbit_coupling_included": false, "bare_ionisation_energy_eV": 5.99, "bare_electron_affinity_eV": -0.2}, "fit": "4 cells of LiOH(001) on 2 of Ca₃BiN(100), with [110] along [001], in 47.6 Å² and 170 atoms; the film is strained by −1.6% and −1.6% in the plane and +1.6% along its normal", "values": {"valence_offset_eV": -5.09, "conduction_offset_eV": 0.49, "work_of_separation_J_per_m2": 1.13, "shortest_distance_across_A": 1.02, "interface_dipole_eV": -1.19, "alignment": "straddling (type I), with the lower conduction edge in Ca₃BiN and the higher valence edge in Ca₃BiN"}, "standard_errors": {}, "definitions": {"valence_offset_eV": "The film's valence edge less the substrate's.", "conduction_offset_eV": "The film's conduction edge less the substrate's.", "work_of_separation_J_per_m2": "The energy to part the interface into two relaxed slabs, with the film still strained.", "shortest_distance_across_A": "The shortest distance between an atom of the substrate and one of the film.", "interface_dipole_eV": "How far joining raises the film's levels against the substrate's, from where a common vacuum level puts them."}, "search": ["the learned potential PET-MAD, with D3's dispersion, relaxed 32 placings of 2 pairs of endings, and has a work of separation of 1.30 J/m² for this one", "Ca₃BiN(100) is made neutral by a partly filled outer plane, and ends, before relaxing and in 2 cells of its face, in Ca₂N, Ca₂Bi₂ at 2.4 Å", "LiOH ends, before relaxing and in one cell of its face, in H, O at 1.0 Å, Li₂ at 1.8 Å, O at 2.6 Å"], "other_endings": ["in the same DFT with Ca₃BiN ending in CaBi, Ca₄N₂ at 2.4 Å, which ranks 0.88 J/m² behind: valence offset −4.19 eV, conduction offset +1.40 eV, dipole −1.81 eV and work of separation 0.38 J/m², with a bare ionisation energy of 3.61 eV for Ca₃BiN and H–Bi nearest across (its joined cell's furthest atom, of H, moved 0.63 Å)"], "bonding": "shortest distance across 1.02 Å (H–N, the film's atom first); contacts within 1.17 times their covalent radii and 0.7 Å of both atoms' shortest: H–N 2.1 per nm² at 1.02 Å, H–Ca 2.1 per nm² at 2.35 Å, O–Ca 8.4 per nm² at 2.40–2.59 Å, Li–Ca 4.2 per nm² at 2.85–2.90 Å", "structure": {"cell_A": [[0.0, 4.877, 0.0], [-9.754, 0.0, 0.0], [0.0, 0.0, 60.48]], "symbols": "Ca Ca N Ca Bi Ca Bi Ca Ca N Ca Ca N Ca Bi Ca Bi Ca Ca N Ca Ca N Ca Bi Ca Bi Ca Ca N Ca Ca N Ca Bi Ca Bi Ca Ca N Ca Ca N Ca Bi Ca Bi Ca Ca N H O Li Li O H H O Li Li O H H O Li Li O H H O Li Li O H H O Li Li O H H O Li Li O H H O Li Li O H H O Li Li O H H O Li Li O H H O Li Li O H H O Li Li O H H O Li Li O H H O Li Li O H H O Li Li O H H O Li Li O H H O Li Li O H H O Li Li O H H O Li Li O H H O Li Li O H H O Li Li O H", "substrate_atoms": 50, "positions_from_the_learned_potential_A": [[-0.31, 2.44, 7.56], [-2.96, 4.87, 7.49], [-2.41, 2.44, 7.55], [-2.73, 2.44, 9.85], [-9.69, 4.88, 9.73], [-7.14, 2.44, 10.0], [-4.94, 4.87, 10.04], [-0.03, 2.44, 12.24], [-2.43, 4.88, 12.3], [-2.43, 2.44, 12.36], [-4.86, 2.44, 12.41], [-7.33, 0.0, 12.34], [-7.33, 2.44, 12.3], [-2.44, 2.44, 14.75], [0.0, 0.0, 14.75], [-7.32, 2.44, 14.75], [-4.88, 0.0, 14.75], [0.0, 2.44, 17.19], [-2.44, 0.0, 17.19], [-2.44, 2.44, 17.19], [-4.88, 2.44, 17.19], [-7.32, 0.0, 17.19], [-7.32, 2.44, 17.19], [-2.44, 2.44, 19.63], [0.0, 0.0, 19.63], [-7.32, 2.44, 19.63], [-4.88, 0.0, 19.63], [0.0, 2.44, 22.07], [-2.44, 0.0, 22.07], [-2.44, 2.44, 22.07], [-4.88, 2.44, 22.07], [-7.32, 0.0, 22.07], [-7.32, 2.44, 22.07], [-2.44, 2.44, 24.51], [0.0, 0.0, 24.51], [-7.32, 2.44, 24.51], [-4.88, 0.0, 24.51], [-9.74, 2.44, 26.89], [-2.44, 0.0, 26.96], [-2.44, 2.44, 26.95], [-4.89, 2.43, 27.02], [-7.31, 0.0, 26.96], [-7.31, 2.44, 26.88], [-2.3, 2.44, 29.28], [-0.04, 0.02, 29.29], [-7.51, 2.46, 29.36], [-4.82, 4.79, 29.5], [-5.18, 1.97, 31.99], [-7.7, 4.86, 31.95], [-7.34, 2.5, 31.55], [-8.81, 0.89, 52.99], [-8.81, 0.89, 52.04], [-0.28, 4.55, 51.17], [-0.28, 2.11, 51.18], [-1.5, 0.89, 50.31], [-1.51, 0.89, 49.35], [-8.81, 0.91, 48.85], [-8.8, 0.91, 47.89], [-0.27, 4.57, 47.03], [-0.27, 2.13, 47.03], [-1.49, 0.91, 46.16], [-1.49, 0.91, 45.2], [-8.8, 0.91, 44.71], [-8.8, 0.91, 43.74], [-0.27, 4.57, 42.88], [-0.27, 2.13, 42.88], [-1.49, 0.91, 42.01], [-1.49, 0.91, 41.05], [-8.8, 0.91, 40.56], [-8.8, 0.91, 39.59], [-0.27, 4.57, 38.73], [-0.27, 2.13, 38.73], [-1.49, 0.91, 37.86], [-1.48, 0.92, 36.9], [-8.81, 1.04, 36.45], [-8.79, 0.95, 35.49], [-0.27, 4.6, 34.69], [-0.27, 2.16, 34.65], [-1.45, 0.9, 33.69], [-1.32, 0.82, 32.74], [-3.94, 0.89, 52.99], [-3.94, 0.89, 52.04], [-5.16, 4.55, 51.17], [-5.16, 2.11, 51.18], [-6.37, 0.89, 50.31], [-6.38, 0.89, 49.35], [-3.93, 0.91, 48.85], [-3.93, 0.91, 47.89], [-5.15, 4.57, 47.03], [-5.15, 2.13, 47.03], [-6.36, 0.91, 46.16], [-6.36, 0.91, 45.2], [-3.93, 0.91, 44.71], [-3.93, 0.91, 43.74], [-5.15, 4.57, 42.88], [-5.15, 2.13, 42.88], [-6.36, 0.91, 42.01], [-6.36, 0.91, 41.05], [-3.93, 0.91, 40.56], [-3.93, 0.91, 39.59], [-5.15, 4.57, 38.73], [-5.15, 2.13, 38.73], [-6.36, 0.91, 37.86], [-6.38, 0.9, 36.9], [-3.79, 0.82, 36.37], [-3.86, 0.85, 35.41], [-5.15, 4.51, 34.54], [-5.21, 1.97, 34.84], [-6.3, 0.84, 33.67], [-7.34, 2.34, 32.55], [-1.5, 3.33, 52.99], [-1.5, 3.33, 52.04], [-2.72, 2.11, 51.17], [-2.72, 4.55, 51.18], [-3.93, 3.33, 50.31], [-3.95, 3.33, 49.35], [-1.49, 3.35, 48.85], [-1.49, 3.35, 47.89], [-2.71, 2.13, 47.03], [-2.71, 4.57, 47.03], [-3.93, 3.35, 46.16], [-3.92, 3.35, 45.2], [-1.49, 3.35, 44.71], [-1.49, 3.35, 43.74], [-2.71, 2.13, 42.88], [-2.71, 4.57, 42.88], [-3.93, 3.35, 42.01], [-3.92, 3.35, 41.05], [-1.49, 3.35, 40.56], [-1.49, 3.35, 39.59], [-2.71, 2.13, 38.73], [-2.71, 4.57, 38.73], [-3.93, 3.35, 37.86], [-3.94, 3.35, 36.9], [-1.59, 3.3, 36.4], [-1.52, 3.32, 35.44], [-2.68, 2.09, 34.51], [-2.66, 4.54, 34.6], [-3.94, 3.26, 33.54], [-3.63, 3.79, 32.79], [-6.37, 3.33, 52.99], [-6.37, 3.33, 52.04], [-7.59, 2.11, 51.17], [-7.59, 4.55, 51.18], [-8.81, 3.33, 50.31], [-8.82, 3.33, 49.35], [-6.37, 3.35, 48.85], [-6.36, 3.35, 47.89], [-7.58, 2.13, 47.03], [-7.58, 4.57, 47.03], [-8.8, 3.35, 46.16], [-8.8, 3.35, 45.2], [-6.36, 3.35, 44.71], [-6.36, 3.35, 43.74], [-7.58, 2.13, 42.88], [-7.58, 4.57, 42.88], [-8.8, 3.35, 42.01], [-8.8, 3.35, 41.05], [-6.36, 3.35, 40.56], [-6.36, 3.35, 39.59], [-7.58, 2.13, 38.73], [-7.58, 4.57, 38.73], [-8.8, 3.35, 37.86], [-8.82, 3.38, 36.91], [-6.29, 3.33, 36.48], [-6.3, 3.32, 35.52], [-7.54, 2.13, 34.66], [-7.5, 4.61, 34.81], [-8.79, 3.5, 33.78], [-8.88, 3.02, 32.94]], "relaxed_positions_A": [[-0.31, 2.44, 7.56], [-2.96, 4.87, 7.49], [-2.41, 2.44, 7.55], [-2.73, 2.44, 9.85], [-9.69, 4.88, 9.73], [-7.14, 2.44, 10.0], [-4.94, 4.87, 10.04], [-0.03, 2.44, 12.24], [-2.43, 4.88, 12.3], [-2.43, 2.44, 12.36], [-4.86, 2.44, 12.41], [-7.33, 0.0, 12.34], [-7.33, 2.44, 12.3], [-2.44, 2.44, 14.75], [0.0, 0.0, 14.75], [-7.32, 2.44, 14.75], [-4.88, 0.0, 14.75], [0.0, 2.44, 17.19], [-2.44, 0.0, 17.19], [-2.44, 2.44, 17.19], [-4.88, 2.44, 17.19], [-7.32, 0.0, 17.19], [-7.32, 2.44, 17.19], [-2.44, 2.44, 19.63], [0.0, 0.0, 19.63], [-7.32, 2.44, 19.63], [-4.88, 0.0, 19.63], [0.0, 2.44, 22.07], [-2.44, 0.0, 22.07], [-2.44, 2.44, 22.07], [-4.88, 2.44, 22.07], [-7.32, 0.0, 22.07], [-7.32, 2.44, 22.07], [-2.44, 2.44, 24.51], [0.0, 0.0, 24.51], [-7.32, 2.44, 24.51], [-4.88, 0.0, 24.51], [-9.76, 2.43, 26.88], [-2.45, -0.01, 26.94], [-2.46, 2.43, 26.97], [-4.9, 2.43, 27.03], [-7.33, -0.0, 26.95], [-7.31, 2.43, 26.93], [-2.29, 2.43, 29.28], [-0.07, 0.01, 29.29], [-7.58, 2.47, 29.34], [-4.8, 4.75, 29.55], [-5.19, 2.05, 31.86], [-7.71, 4.89, 31.86], [-7.4, 2.5, 31.56], [-8.8, 0.89, 53.06], [-8.8, 0.89, 52.11], [-0.27, 4.55, 51.24], [-0.27, 2.11, 51.24], [-1.48, 0.89, 50.38], [-1.5, 0.89, 49.42], [-8.8, 0.91, 48.92], [-8.79, 0.91, 47.96], [-0.26, 4.57, 47.1], [-0.26, 2.13, 47.1], [-1.48, 0.91, 46.23], [-1.48, 0.91, 45.27], [-8.79, 0.92, 44.78], [-8.79, 0.91, 43.81], [-0.26, 4.57, 42.95], [-0.26, 2.13, 42.95], [-1.48, 0.91, 42.08], [-1.48, 0.91, 41.12], [-8.79, 0.92, 40.63], [-8.79, 0.91, 39.66], [-0.26, 4.57, 38.8], [-0.26, 2.13, 38.8], [-1.48, 0.91, 37.93], [-1.45, 0.9, 36.97], [-8.8, 1.06, 36.45], [-8.78, 0.97, 35.5], [-0.24, 4.61, 34.64], [-0.23, 2.18, 34.57], [-1.42, 0.91, 33.67], [-1.3, 0.81, 32.72], [-3.92, 0.89, 53.06], [-3.92, 0.89, 52.11], [-5.14, 4.55, 51.24], [-5.15, 2.11, 51.24], [-6.36, 0.89, 50.38], [-6.37, 0.89, 49.42], [-3.92, 0.91, 48.92], [-3.91, 0.91, 47.96], [-5.13, 4.57, 47.1], [-5.13, 2.13, 47.1], [-6.35, 0.91, 46.23], [-6.35, 0.91, 45.27], [-3.91, 0.92, 44.78], [-3.91, 0.91, 43.81], [-5.13, 4.57, 42.95], [-5.13, 2.13, 42.95], [-6.35, 0.91, 42.08], [-6.35, 0.91, 41.12], [-3.91, 0.92, 40.63], [-3.91, 0.91, 39.66], [-5.13, 4.57, 38.8], [-5.13, 2.13, 38.8], [-6.35, 0.91, 37.93], [-6.36, 0.92, 36.97], [-3.77, 0.84, 36.34], [-3.83, 0.88, 35.38], [-5.13, 4.55, 34.49], [-5.16, 2.03, 34.72], [-6.29, 0.88, 33.66], [-7.28, 2.28, 32.55], [-1.49, 3.33, 53.06], [-1.49, 3.33, 52.11], [-2.71, 2.11, 51.24], [-2.71, 4.55, 51.24], [-3.92, 3.33, 50.38], [-3.94, 3.33, 49.42], [-1.48, 3.35, 48.92], [-1.48, 3.35, 47.96], [-2.7, 2.13, 47.1], [-2.7, 4.57, 47.1], [-3.91, 3.35, 46.23], [-3.91, 3.35, 45.27], [-1.48, 3.35, 44.78], [-1.48, 3.35, 43.81], [-2.7, 2.13, 42.95], [-2.7, 4.57, 42.95], [-3.91, 3.35, 42.08], [-3.91, 3.35, 41.12], [-1.48, 3.35, 40.63], [-1.48, 3.35, 39.66], [-2.7, 2.13, 38.8], [-2.7, 4.57, 38.8], [-3.91, 3.35, 37.93], [-3.93, 3.35, 36.97], [-1.58, 3.29, 36.38], [-1.5, 3.34, 35.42], [-2.66, 2.11, 34.45], [-2.64, 4.55, 34.52], [-3.93, 3.28, 33.53], [-3.68, 3.79, 32.74], [-6.36, 3.33, 53.06], [-6.36, 3.33, 52.11], [-7.58, 2.11, 51.24], [-7.58, 4.55, 51.24], [-8.8, 3.33, 50.38], [-8.81, 3.33, 49.42], [-6.36, 3.35, 48.92], [-6.35, 3.35, 47.96], [-7.57, 2.13, 47.1], [-7.57, 4.57, 47.1], [-8.79, 3.35, 46.23], [-8.79, 3.35, 45.27], [-6.35, 3.35, 44.78], [-6.35, 3.35, 43.81], [-7.57, 2.13, 42.95], [-7.57, 4.57, 42.95], [-8.79, 3.35, 42.08], [-8.79, 3.35, 41.12], [-6.35, 3.35, 40.63], [-6.35, 3.35, 39.66], [-7.57, 2.13, 38.8], [-7.57, 4.57, 38.8], [-8.79, 3.35, 37.93], [-8.8, 3.39, 36.97], [-6.23, 3.37, 36.47], [-6.26, 3.34, 35.51], [-7.5, 2.15, 34.64], [-7.47, 4.63, 34.74], [-8.76, 3.51, 33.78], [-8.75, 3.05, 32.91]], "largest_force_eV_per_A": 0.054}, "notes_on_the_results": {"warnings": ["Ca₃BiN's bare levels, and so the dipole, are those of its partly filled plane, and may be far from a real surface's. So may the line-up, where the crystals hardly bond.", "The joined cell has rearranged, moving an atom of H in LiOH by 1.7 Å, and another search could end elsewhere.", "The crystals have begun to react or mix, and the values include that. These atoms have lost at least half of their shortest bonds to their own crystal, and are bonded to the other: 1 O of LiOH (from H to Ca) and 1 H of LiOH (from O to N).", "The comparison with measurements had no search of the whole zone, and took every spin–orbit shift from r²SCAN, so it doesn't test how the edges of Ca₃BiN are found here."]}, "run_times": ["structure search with the learned potential PET-MAD and D3 (170 atoms): 459 s on 16 vCPUs (Intel Xeon).", "r²SCAN+rVV10 potentials and edges of a bulk crystal in our DFT code, 2 runs (5 to 6 atoms): 3 to 5 s each on 16 vCPUs (AMD EPYC).", "HSE06 band edges of a bulk crystal in our DFT code, 2 runs (5 to 6 atoms): 5 to 7 s each on 16 vCPUs (AMD EPYC).", "r²SCAN+rVV10 relaxation of a slab in our DFT code, 5 runs (50 to 170 atoms): 48 to 1,485 s each on 16 vCPUs (AMD EPYC, Intel Xeon).", "r²SCAN+rVV10 single point of a slab in our DFT code, 5 runs (50 to 170 atoms): 30 to 319 s each on 16 vCPUs (Intel Xeon).", "HSE06 band edges of Ca₃BiN, at listed points and over the zone, in our DFT code (5 atoms): 8 s on 16 vCPUs (AMD EPYC).", "HSE06 band edges of Ca₃BiN over the zone, without and with spin–orbit coupling, each started from r²SCAN, in our DFT code (5 atoms): 58 s on 16 vCPUs (Intel Xeon).", "HSE06 band edges of LiOH, at listed points and over the zone, in our DFT code (6 atoms): 9 s on 16 vCPUs (AMD EPYC)."]}